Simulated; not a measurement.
{"material": "Fm-3m CeO₂(111) on Pnnm OsSb₂(010)", "family": "junctions of semiconductors and insulators", "design": {"substrate": "OsSb2", "film": "CeO2", "fit": 1}, "method": "One abrupt interface between two stoichiometric slabs in vacuum, at 0 K, with the film strained to the substrate. Indices are on the axes of each space group's standard setting. Each crystal was relaxed beforehand in r²SCAN+rVV10 in VASP. The learned potential PET-MAD ranked its faces and endings, and with D3 chose the arrangement, and but for magnetic metals and some other magnets set the film's thinning and inner displacements and each slab's far face, which DFT holds as they are. r²SCAN+rVV10 in our DFT code (PAW, 480 eV, dipole correction) relaxed up to 6 Å on each side of the interface, and the same atoms of each slab alone, for up to three pairs of endings. The values are those of the pair with the highest work of separation less the cost of its two cuts, which is the potential's less what the bare slabs gain in DFT. Band edges are those of the unstrained bulk crystals in HSE06, plus any spin–orbit shift from r²SCAN in VASP, lined up by the atoms' potentials in each slab's middle, and followed to the interface along any field there.", "check_against_measurements": {"summary": "The valence offsets were compared with published measurements on 103 pairs, whatever face was measured, and the conduction offsets on 40, many of them derived from measured gaps. They were 0.91 and 0.93 eV off (root mean square). Half of the valence offsets were within 0.38 eV, but 19 missed by over 1 eV, and the worst by 3.9 eV. Sorted afterwards, those with a face that is said to be made neutral by a partly filled plane, or with a warning of a field, did no better than predicting no change, and those with a gap of over 6 eV were about 1.2 eV off. The work and the dipole are unchecked. About a fifth of the library was added after this comparison: most of its magnets, ordered alloys and semimetals, every crystal of over 24 atoms, and those with Pr, Nd or a noble gas.", "properties": {"valence offset": {"bar": "missed, with a mean error in a change of 0.92 eV, against a bar of 0.35 and 1.76 for predicting no change", "least_change_taken_as_resolved": "0.95 eV"}, "conduction offset": {"bar": "missed, with a mean error in a change of 0.70 eV, against a bar of 0.35 and 1.42 for predicting no change", "least_change_taken_as_resolved": "0.95 eV"}}}, "warnings": ["Nothing tests whether the two crystals would react, or whether this interface could be grown. Other faces, endings or oxygen contents can give very different values."], "caution": "Some of these results are doubtful; see the notes after them.", "substrate": {"formula": "OsSb2", "space_group": "Pnnm", "lattice_lengths_A": [5.95, 6.703, 3.226], "face": "(010)", "cells_in_the_ending": 1, "outer_planes_before_relaxing": "Sb, Os at 0.9 Å, Sb at 1.9 Å", "hse06_gap_eV": 0.88, "r2scan_rvv10_gap_without_spin_orbit_coupling_eV": 0.51, "spin_orbit_coupling_included": true, "bare_ionisation_energy_eV": 5.51, "bare_electron_affinity_eV": 4.63}, "film": {"formula": "CeO2", "space_group": "Fm-3m", "lattice_lengths_A": [5.422, 5.422, 5.422], "face": "(111)", "cells_in_the_ending": 1, "outer_planes_before_relaxing": "O, Ce at 0.8 Å, O at 1.6 Å", "note": "The lattice lengths are the unstrained crystal's, and the bare levels the strained film's.", "hse06_gap_eV": 3.48, "r2scan_rvv10_gap_without_spin_orbit_coupling_eV": 2.23, "spin_orbit_coupling_included": true, "bare_ionisation_energy_eV": 7.26, "bare_electron_affinity_eV": 3.78}, "fit": "3 cells of CeO₂(111) on 2 of OsSb₂(010), with [11-2] along [001], in 38.4 Å² and 96 atoms; the film is strained by +3.5% and −2.9% in the plane and +0.0% along its normal", "values": {"valence_offset_eV": -1.81, "conduction_offset_eV": 0.78, "work_of_separation_J_per_m2": 0.53, "shortest_distance_across_A": 1.99, "interface_dipole_eV": -0.06, "alignment": "straddling (type I), with the lower conduction edge in OsSb₂ and the higher valence edge in OsSb₂"}, "standard_errors": {}, "definitions": {"valence_offset_eV": "The film's valence edge less the substrate's.", "conduction_offset_eV": "The film's conduction edge less the substrate's.", "work_of_separation_J_per_m2": "The energy to part the interface into two relaxed slabs, with the film still strained.", "shortest_distance_across_A": "The shortest distance between an atom of the substrate and one of the film.", "interface_dipole_eV": "How far joining raises the film's levels against the substrate's, from where a common vacuum level puts them."}, "search": ["the learned potential PET-MAD, with D3's dispersion, relaxed 32 placings, and has a work of separation of 0.85 J/m² for this one", "OsSb₂ ends, before relaxing and in one cell of its face, in Sb, Os at 0.9 Å, Sb at 1.9 Å", "CeO₂ ends, before relaxing and in one cell of its face, in O, Ce at 0.8 Å, O at 1.6 Å"], "other_endings": [], "bonding": "shortest distance across 1.99 Å (O–Sb, the film's atom first); contacts within 1.17 times their covalent radii and 0.7 Å of both atoms' shortest: O–Sb 2.6 per nm² at 1.99 Å, Ce–Sb 2.6 per nm² at 3.29 Å", "structure": {"cell_A": [[-6.451, 0.0, 0.0], [-3.226, -5.95, 0.0], [0.0, 0.0, 56.0]], "symbols": "Sb Os Sb Sb Os Sb Sb Os Sb Sb Os Sb Sb Os Sb Sb Os Sb Sb Os Sb Sb Os Sb Sb Os Sb Sb Os Sb Sb Os Sb Sb Os Sb Sb Os Sb Sb Os Sb O Ce O O Ce O O Ce O O Ce O O Ce O O Ce O O Ce O O Ce O O Ce O O Ce O O Ce O O Ce O O Ce O O Ce O O Ce O O Ce O O Ce O O Ce O", "substrate_atoms": 42, "positions_from_the_learned_potential_A": [[-4.84, -1.8, 7.24], [-3.23, -0.09, 8.48], [-4.84, -4.05, 9.2], [-6.45, -1.1, 10.77], [-4.84, -2.99, 11.68], [-6.45, -4.87, 12.63], [-4.84, -1.9, 14.08], [-3.23, 0.0, 15.03], [-4.84, -4.05, 15.98], [-6.45, -1.08, 17.44], [-4.84, -2.98, 18.38], [-6.45, -4.87, 19.33], [-4.84, -1.9, 20.79], [-3.23, 0.0, 21.74], [-4.84, -4.05, 22.68], [-6.45, -1.08, 24.14], [-4.84, -2.95, 25.1], [-6.45, -4.85, 26.01], [-4.84, -1.89, 27.55], [-6.45, -5.88, 28.33], [-4.83, -4.1, 29.42], [-1.62, -1.8, 7.24], [-6.45, -0.09, 8.48], [-8.07, -4.05, 9.2], [-3.23, -1.1, 10.77], [-8.07, -2.99, 11.68], [-3.23, -4.87, 12.63], [-1.61, -1.9, 14.08], [0.0, 0.0, 15.03], [-8.06, -4.05, 15.98], [-3.23, -1.08, 17.44], [-8.06, -2.98, 18.38], [-3.23, -4.87, 19.33], [-1.61, -1.9, 20.79], [0.0, 0.0, 21.74], [-8.06, -4.05, 22.68], [-3.23, -1.08, 24.14], [-1.61, -2.96, 25.11], [-3.23, -4.85, 26.0], [-1.61, -1.79, 27.48], [-3.23, -5.88, 28.31], [-8.06, -4.07, 29.26], [-6.52, -5.75, 48.76], [-4.45, -5.75, 48.0], [-5.5, -3.77, 47.21], [-4.49, -5.75, 45.69], [-5.56, -3.77, 44.9], [-6.65, -5.75, 44.12], [-5.63, -3.77, 42.57], [-6.7, -5.75, 41.78], [-4.54, -5.75, 41.0], [-6.71, -5.75, 39.44], [-4.55, -5.75, 38.65], [-5.62, -3.76, 37.87], [-4.59, -5.75, 36.3], [-5.68, -3.76, 35.54], [-6.72, -5.8, 34.71], [-5.82, -3.77, 33.13], [-6.75, -5.86, 32.44], [-4.66, -5.83, 31.72], [-3.29, -3.77, 48.76], [-7.68, -3.77, 48.0], [-2.28, -1.78, 47.21], [-7.72, -3.77, 45.69], [-2.34, -1.78, 44.9], [-3.42, -3.77, 44.12], [-2.41, -1.78, 42.57], [-3.47, -3.77, 41.78], [-7.77, -3.76, 41.0], [-3.48, -3.77, 39.44], [-7.77, -3.77, 38.65], [-2.39, -1.78, 37.87], [-7.83, -3.77, 36.27], [-2.44, -1.78, 35.56], [-3.59, -3.77, 34.72], [-2.47, -1.88, 33.19], [-3.66, -3.75, 32.46], [-7.97, -3.71, 31.21], [-6.52, -1.79, 48.76], [-4.45, -1.78, 48.0], [-8.73, -5.75, 47.21], [-4.49, -1.78, 45.69], [-8.79, -5.75, 44.9], [-6.65, -1.78, 44.12], [-8.86, -5.75, 42.57], [-6.7, -1.78, 41.78], [-4.54, -1.78, 41.0], [-6.71, -1.78, 39.44], [-4.55, -1.78, 38.65], [-8.84, -5.75, 37.87], [-4.59, -1.78, 36.3], [-8.89, -5.75, 35.55], [-6.72, -1.73, 34.7], [-8.9, -5.64, 33.18], [-6.75, -1.69, 32.43], [-4.67, -1.72, 31.7]], "relaxed_positions_A": [[-4.84, -1.8, 7.24], [-3.23, -0.09, 8.48], [-4.84, -4.05, 9.2], [-6.45, -1.1, 10.77], [-4.84, -2.99, 11.68], [-6.45, -4.87, 12.63], [-4.84, -1.9, 14.08], [-3.23, 0.0, 15.03], [-4.84, -4.05, 15.98], [-6.45, -1.08, 17.44], [-4.84, -2.98, 18.38], [-6.45, -4.87, 19.33], [-4.84, -1.9, 20.79], [-3.23, 0.0, 21.74], [-4.84, -4.05, 22.68], [-6.45, -1.08, 24.14], [-4.84, -2.96, 25.1], [-6.44, -4.86, 26.01], [-4.83, -1.9, 27.54], [-6.43, -5.89, 28.34], [-4.83, -4.12, 29.46], [-1.62, -1.8, 7.24], [-6.45, -0.09, 8.48], [-8.07, -4.05, 9.2], [-3.23, -1.1, 10.77], [-8.07, -2.99, 11.68], [-3.23, -4.87, 12.63], [-1.61, -1.9, 14.08], [0.0, 0.0, 15.03], [-8.06, -4.05, 15.98], [-3.23, -1.08, 17.44], [-8.06, -2.98, 18.38], [-3.23, -4.87, 19.33], [-1.61, -1.9, 20.79], [0.0, 0.0, 21.74], [-8.06, -4.05, 22.68], [-3.23, -1.08, 24.14], [-1.61, -2.97, 25.11], [-3.23, -4.86, 26.0], [-1.61, -1.8, 27.45], [-3.23, -5.88, 28.32], [-8.05, -4.09, 29.26], [-6.53, -5.74, 48.81], [-4.46, -5.74, 48.05], [-5.51, -3.76, 47.25], [-4.5, -5.74, 45.74], [-5.57, -3.76, 44.95], [-6.66, -5.74, 44.17], [-5.64, -3.76, 42.61], [-6.71, -5.74, 41.83], [-4.55, -5.74, 41.05], [-6.72, -5.74, 39.49], [-4.56, -5.74, 38.7], [-5.63, -3.75, 37.92], [-4.6, -5.74, 36.35], [-5.69, -3.76, 35.58], [-6.73, -5.79, 34.75], [-5.85, -3.76, 33.16], [-6.77, -5.83, 32.47], [-4.66, -5.81, 31.74], [-3.3, -3.76, 48.81], [-7.68, -3.76, 48.05], [-2.28, -1.77, 47.25], [-7.72, -3.76, 45.74], [-2.35, -1.77, 44.95], [-3.43, -3.76, 44.17], [-2.42, -1.77, 42.61], [-3.48, -3.75, 41.83], [-7.78, -3.75, 41.05], [-3.49, -3.76, 39.49], [-7.78, -3.75, 38.7], [-2.4, -1.77, 37.92], [-7.83, -3.75, 36.32], [-2.45, -1.77, 35.59], [-3.6, -3.75, 34.76], [-2.46, -1.87, 33.22], [-3.66, -3.74, 32.51], [-8.0, -3.7, 31.2], [-6.53, -1.78, 48.81], [-4.46, -1.77, 48.05], [-8.74, -5.74, 47.25], [-4.5, -1.77, 45.74], [-8.8, -5.74, 44.95], [-6.66, -1.77, 44.17], [-8.87, -5.74, 42.61], [-6.71, -1.77, 41.83], [-4.55, -1.77, 41.05], [-6.72, -1.77, 39.49], [-4.56, -1.77, 38.7], [-8.85, -5.74, 37.92], [-4.6, -1.77, 36.35], [-8.9, -5.74, 35.58], [-6.72, -1.72, 34.75], [-8.91, -5.62, 33.21], [-6.76, -1.69, 32.48], [-4.67, -1.71, 31.75]], "largest_force_eV_per_A": 0.017}, "notes_on_the_results": {"warnings": ["The slab of OsSb₂ carries a field, by which its levels are put 0.21 eV lower at the interface than in its middle. The values are less sure for that.", "Alone, the slab of OsSb₂ has states deep in its gap, as a face that isn't fully reconstructed does. Its bare levels, the dipole and the work may therefore be far from a real surface's.", "The joined cell has next to no gap in r²SCAN, so the offsets depend on how the states there are filled."]}, "run_times": ["structure search with the learned potential PET-MAD and D3 (96 atoms): 130 s on 16 vCPUs (AMD EPYC).", "r²SCAN+rVV10 potentials and edges of a bulk crystal in our DFT code (6 atoms): 4 s on 16 vCPUs (AMD EPYC).", "HSE06 band edges of a bulk crystal in our DFT code (6 atoms): 11 s on 16 vCPUs (AMD EPYC).", "r²SCAN+rVV10 potentials and edges of a bulk crystal in our DFT code (3 atoms): 14 s on 16 vCPUs (AMD EPYC).", "HSE06 band edges of a bulk crystal in our DFT code (3 atoms): 74 s on 16 vCPUs (AMD EPYC).", "r²SCAN+rVV10 relaxation of a slab in our DFT code, 2 runs (54 to 96 atoms): 261 to 3,866 s each on 16 vCPUs (AMD EPYC).", "r²SCAN+rVV10 single point of a slab in our DFT code, 2 runs (54 to 96 atoms): 129 to 1,252 s each on 16 vCPUs (AMD EPYC).", "r²SCAN+rVV10 relaxation of a slab in our DFT code (42 atoms): 205 s on 16 vCPUs (Intel Xeon).", "r²SCAN+rVV10 single point of a slab in our DFT code (42 atoms): 20 s on 16 vCPUs (AMD EPYC)."]}